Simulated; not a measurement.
{"series": "Adsorption of the radicals CH3, NH2, OH and F on amorphous Si₂N₂O with 1.7 NH₂, 3.4 OH and 3.4 NH per nm²", "what_changes": "the element", "about": "These values are gathered from the members' own records, and the series may have further members that aren't given here. A pair of members is compared in the methods that have both. The methods disagree on it if two put it in opposite orders, each by more than any stated margin, and it's otherwise too close to tell if one is within that margin. Signs are counted likewise. A percentage is null where the mean size is within the margin. Agreement between methods doesn't show that they're right.", "quantities": [{"quantity": "adsorption energy, in eV", "methods_and_checks": ["Plane-wave PAW DFT, with one adsorbate in a periodic slab's cell. A learned potential proposed the poses, r²SCAN+rVV10 relaxed the best, and the other functionals took its lowest structure, which they relaxed again on metals and left as it was elsewhere, so another form may be lower in them. Each value is for the lowest structure found in which the adsorbate stays whole, counted from the clean slab and the free adsorbate, and is negative for binding. A member that reacted in every start, or in effect in its lowest structure, is missing. Reactions weren't searched for and no barrier was calculated, so a member with no remark on a lower product may be only metastable too. Members can also differ in their cell, as each one's coverage shows, and unlike surfaces in their slab's thickness and in how fully they're ended."], "members": [{"member": "NH2", "note": "0.8 per nm²; N bonded to the surface's Si at 1.70 Å, hydrogen-bonded, with 1 Si–N bond of the slab opened; counted from a metastable form of the clean slab; its class is unchecked against measurements", "r²SCAN+rVV10": -1.48, "rev-vdW-DF2": -1.47, "RPBE-D3": -1.31, "HSE06-D3": -1.33, "ωB97M-V": -1.36}, {"member": "OH", "note": "0.8 per nm²; O bonded to the surface's Si at 1.63 Å, hydrogen-bonded, with 1 Si–N bond of the slab opened; counted from a metastable form of the clean slab; its class is unchecked against measurements", "r²SCAN+rVV10": -2.49, "rev-vdW-DF2": -2.46, "RPBE-D3": -2.22, "HSE06-D3": -2.21, "ωB97M-V": -2.27}, {"member": "F", "note": "0.8 per nm²; F bonded to the surface's Si at 1.60 Å, with 1 Si–N bond of the slab opened, reaching below the outermost atoms; counted from a metastable form of the clean slab; its class is unchecked against measurements", "r²SCAN+rVV10": -3.57, "rev-vdW-DF2": -3.56, "RPBE-D3": -3.27, "HSE06-D3": -3.19, "ωB97M-V": -3.26}], "agreement": {"margin": 0.05, "all methods": {"on_each_member's_sign": {"agree": 3, "disagree": 0}, "on_each_pair's_order": {"agree": 3, "disagree": 0}}, "rev-vdW-DF2 against r²SCAN+rVV10": {"on_each_member's_sign": {"agree": 3, "disagree": 0}, "on_each_pair's_order": {"agree": 3, "disagree": 0}, "mean_difference": 0.0167, "mean_absolute_difference_as_percent_of_the_mean_size": 0.7, "mean_absolute_difference_in_changes_between_members_as_percent_of_their_mean_size": 1.0}, "RPBE-D3 against r²SCAN+rVV10": {"on_each_member's_sign": {"agree": 3, "disagree": 0}, "on_each_pair's_order": {"agree": 3, "disagree": 0}, "mean_difference": 0.247, "mean_absolute_difference_as_percent_of_the_mean_size": 9.8, "mean_absolute_difference_in_changes_between_members_as_percent_of_their_mean_size": 6.2}, "HSE06-D3 against r²SCAN+rVV10": {"on_each_member's_sign": {"agree": 3, "disagree": 0}, "on_each_pair's_order": {"agree": 3, "disagree": 0}, "mean_difference": 0.27, "mean_absolute_difference_as_percent_of_the_mean_size": 10.7, "mean_absolute_difference_in_changes_between_members_as_percent_of_their_mean_size": 11.0}, "ωB97M-V against r²SCAN+rVV10": {"on_each_member's_sign": {"agree": 3, "disagree": 0}, "on_each_pair's_order": {"agree": 3, "disagree": 0}, "mean_difference": 0.217, "mean_absolute_difference_as_percent_of_the_mean_size": 8.6, "mean_absolute_difference_in_changes_between_members_as_percent_of_their_mean_size": 9.1}}}]}